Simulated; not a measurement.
{"series": "Single impacts of Ar at 35 eV on amorphous Al₂O₃, along the normal, aimed at point 1 of an evenly scattered sequence", "what_changes": "the surface's ending or coverage, and with it the atoms at the aim", "about": "These values are gathered from the members' own records, and the series may have further members that aren't given here. A pair of members is compared in the methods that have both. The methods disagree on it if two put it in opposite orders, each by more than any stated margin, and it's otherwise too close to tell if one is within that margin. Signs are counted likewise. A percentage is null where the mean size is within the margin. Agreement between methods doesn't show that they're right.", "quantities": [{"quantity": "the share of its energy that the projectile takes away, in %", "methods_and_checks": ["Each value is from one trajectory of a neutral atom into a slab at rest, by Born–Oppenheimer dynamics in VASP in the functional that is named. It hasn't been checked against measurements. The periodic cells are small, which can change what leaves and the damage. Such cells were tested against much larger ones with Ar, on a learned potential. Where either cell lost an atom off its top, both lost as many in about 70%. The counts of broken bonds differed by 28% of their mean. Bonds are judged by distance."], "members": [{"member": "a rearranged form of amorphous Al₂O₃ with F", "note": "In r²SCAN: The Ar is reflected, and keeps 3.12 eV (8.9% of its energy). Nothing else leaves within 232 fs. Once relaxed, atoms of the slab that have moved by over 1 Å: 1 Al and 1 F (the deepest began 0.5 Å beneath the host's top). The furthest move is 4.17 Å. Bonds between its remaining atoms that are broken: 2 Al–O and 1 Al–F. New ones: 3 Al–O and 1 Al–F (1.69 to 2.09 Å).", "r²SCAN": 8.9}, {"member": "bare amorphous Al₂O₃", "note": "In r²SCAN: The Ar is reflected, and keeps 1.98 eV (5.6% of its energy). Nothing else leaves within 256 fs. Once relaxed, atoms of the slab that have moved by over 1 Å: 2 Al and 4 O (the deepest began 4.1 Å beneath the host's top). The furthest move is 1.43 Å. Bonds between its remaining atoms that are broken: 6 Al–O. New ones: 9 Al–O (1.81 to 2.18 Å).", "r²SCAN": 5.6}]}, {"quantity": "the projectile's greatest depth beneath the top layer of Al atoms, in Å", "methods_and_checks": ["Each value is from one trajectory of a neutral atom into a slab at rest, by Born–Oppenheimer dynamics in VASP in the functional that is named. It hasn't been checked against measurements. That layer's height is the one above which the slab at rest has about one such atom per 30 Å²."], "members": [{"member": "a rearranged form of amorphous Al₂O₃ with F", "note": "Its highest Al, which is bonded to 3 O and 1 F, lies 0.9 Å above that layer, and its highest atom of any kind 2.3 Å.", "r²SCAN": -0.1}, {"member": "bare amorphous Al₂O₃", "note": "Its highest Al, which is bonded to 3 O, lies 0.8 Å above that layer, and its highest atom of any kind 1.3 Å.", "r²SCAN": -1.05}]}, {"quantity": "the greatest kinetic energy of any of the slab's atoms, in eV", "methods_and_checks": ["Each value is from one trajectory of a neutral atom into a slab at rest, by Born–Oppenheimer dynamics in VASP in the functional that is named. It hasn't been checked against measurements."], "members": [{"member": "a rearranged form of amorphous Al₂O₃ with F", "r²SCAN": 9.26}, {"member": "bare amorphous Al₂O₃", "r²SCAN": 10.53}]}, {"quantity": "the potential energy at the step with the greatest force on the projectile, in eV", "methods_and_checks": ["Single points in VASP on structures from one r²SCAN trajectory for each member, counted from the slab at rest and the projectile far away. All the methods share those structures, and what an impact leaves is partly chance, so their agreement doesn't make a jump between members a trend. No such energy has been checked against a measurement."], "members": [{"member": "a rearranged form of amorphous Al₂O₃ with F", "r²SCAN": 10.7, "r²SCAN+rVV10": 10.5, "PBEsol": 10.1, "RPBE": 11.21}, {"member": "bare amorphous Al₂O₃", "r²SCAN": 17.59, "r²SCAN+rVV10": 17.42, "PBEsol": 17.09, "RPBE": 18.54}], "agreement": {"margin": 0.2, "all methods": {"on_each_member's_sign": {"agree": 2, "disagree": 0}, "on_each_pair's_order": {"agree": 1, "disagree": 0}}, "r²SCAN+rVV10 against r²SCAN": {"on_each_member's_sign": {"agree": 2, "disagree": 0}, "on_each_pair's_order": {"agree": 1, "disagree": 0}, "mean_difference": -0.185, "mean_absolute_difference_as_percent_of_the_mean_size": 1.3, "mean_absolute_difference_in_changes_between_members_as_percent_of_their_mean_size": 0.4}, "PBEsol against r²SCAN": {"on_each_member's_sign": {"agree": 2, "disagree": 0}, "on_each_pair's_order": {"agree": 1, "disagree": 0}, "mean_difference": -0.55, "mean_absolute_difference_as_percent_of_the_mean_size": 3.9, "mean_absolute_difference_in_changes_between_members_as_percent_of_their_mean_size": 1.5}, "RPBE against r²SCAN": {"on_each_member's_sign": {"agree": 2, "disagree": 0}, "on_each_pair's_order": {"agree": 1, "disagree": 0}, "mean_difference": 0.73, "mean_absolute_difference_as_percent_of_the_mean_size": 5.2, "mean_absolute_difference_in_changes_between_members_as_percent_of_their_mean_size": 6.4}}}, {"quantity": "the lasting energy of the relaxed slab and of all that left it, in eV", "methods_and_checks": ["Single points in VASP on structures from one r²SCAN trajectory for each member, counted from the slab at rest and the projectile far away. All the methods share those structures, and what an impact leaves is partly chance, so their agreement doesn't make a jump between members a trend. No such energy has been checked against a measurement. The periodic cells are small, which can change what leaves and the damage. Such cells were tested against much larger ones with Ar, on a learned potential. Where either cell lost an atom off its top, both lost as many in about 70%. The counts of broken bonds differed by 28% of their mean. Bonds are judged by distance."], "members": [{"member": "a rearranged form of amorphous Al₂O₃ with F", "r²SCAN": 0.66, "r²SCAN+rVV10": 0.63, "PBEsol": 0.56, "RPBE": 0.66}, {"member": "bare amorphous Al₂O₃", "r²SCAN": 1.77, "r²SCAN+rVV10": 1.67, "PBEsol": 1.41, "RPBE": 2.04}], "agreement": {"margin": 0.3, "all methods": {"on_each_member's_sign": {"agree": 2, "disagree": 0}, "on_each_pair's_order": {"agree": 1, "disagree": 0}}, "r²SCAN+rVV10 against r²SCAN": {"on_each_member's_sign": {"agree": 2, "disagree": 0}, "on_each_pair's_order": {"agree": 1, "disagree": 0}, "mean_difference": -0.065, "mean_absolute_difference_as_percent_of_the_mean_size": 5.3, "mean_absolute_difference_in_changes_between_members_as_percent_of_their_mean_size": 6.3}, "PBEsol against r²SCAN": {"on_each_member's_sign": {"agree": 2, "disagree": 0}, "on_each_pair's_order": {"agree": 1, "disagree": 0}, "mean_difference": -0.23, "mean_absolute_difference_as_percent_of_the_mean_size": 18.9, "mean_absolute_difference_in_changes_between_members_as_percent_of_their_mean_size": 23.4}, "RPBE against r²SCAN": {"on_each_member's_sign": {"agree": 2, "disagree": 0}, "on_each_pair's_order": {"agree": 1, "disagree": 0}, "mean_difference": 0.135, "mean_absolute_difference_as_percent_of_the_mean_size": 11.1, "mean_absolute_difference_in_changes_between_members_as_percent_of_their_mean_size": 24.3}}}]}